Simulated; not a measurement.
{"material": "amorphous Si₅₉Ta₂₈Al₁₃ oxynitride with 24% N", "family": "silicate, aluminate and oxynitride glasses", "design": {"Al": 13, "Mg": 0, "Sr": 0, "La": 0, "Y": 0, "Sc": 0, "Ta": 28, "Ti": 0, "nitrogen": 24}, "nominal_atomic_percent": {"Si": 20.68, "Ta": 9.81, "Al": 4.56, "O": 49.36, "N": 15.59}, "method": "One small cell of this glass, which a learned potential quenched from the melt. r²SCAN in the DFT code relaxed the atoms without spin, in a cell whose volume the potential had set, and HSE06 was run on the result. A gap lies between a cell's highest filled and lowest empty levels at Γ, so tail and defect states count. The formation energy is from the elements' crystals and O₂ and N₂ molecules, with no correction. The quench is many orders of magnitude faster than any real melt's, and the glass has no hydrogen or pores, so a deposited film may be denser or lighter. This composition may crystallise, unmix or lose nitrogen when it is really melted.", "check_against_measurements": "None of these values has been checked against measurements.", "atoms_in_the_cell": {"Al": 3, "N": 13, "O": 39, "Si": 17, "Ta": 8}, "shows_crystalline_order": false, "formation_energy_ev_per_atom": -2.393, "r2scan_gap_ev": 2.634, "hse06_gap_ev": 3.56, "relaxation": {"converged": true, "steps": 10, "energy_change_ev": -0.259, "largest_force_left_ev_per_angstrom": 0.015}, "structure_from_the_learned_potential": {"cubic_cell_side_angstrom": 10.453, "positions_angstrom": {"Al": [[0.258, 9.026, 6.623], [4.4, 3.501, 9.601], [9.108, 9.444, 1.884]], "N": [[8.367, 3.131, 0.768], [4.478, 1.397, 2.398], [1.075, 6.529, 0.146], [10.127, 8.274, 8.31], [10.131, 8.029, 5.189], [0.279, 3.652, 9.861], [1.772, 1.93, 1.593], [9.674, 8.198, 0.534], [10.16, 0.365, 6.674], [5.517, 2.678, 8.292], [8.01, 3.256, 8.531], [0.272, 3.061, 5.963], [6.327, 4.83, 2.474]], "O": [[2.319, 10.349, 3.354], [4.865, 7.749, 7.554], [3.662, 5.05, 3.322], [8.89, 5.537, 9.486], [8.028, 9.644, 5.465], [4.75, 6.281, 5.338], [2.564, 7.872, 8.834], [7.386, 7.227, 5.144], [3.026, 4.499, 9.116], [8.418, 1.776, 5.19], [0.204, 10.13, 2.09], [3.811, 10.131, 7.831], [4.103, 3.759, 1.13], [7.111, 1.035, 9.912], [5.737, 4.824, 9.594], [4.51, 6.331, 1.185], [9.199, 5.736, 1.667], [7.422, 0.749, 7.38], [2.34, 7.016, 4.615], [0.231, 1.672, 3.754], [1.373, 1.913, 8.238], [6.572, 5.072, 7.035], [8.404, 8.436, 3.087], [2.325, 1.214, 6.055], [9.762, 1.144, 10.241], [0.614, 7.142, 2.755], [1.985, 9.12, 6.355], [8.086, 0.395, 1.706], [9.006, 3.744, 3.774], [4.333, 10.216, 5.269], [1.543, 10.214, 10.01], [0.766, 5.355, 7.441], [4.619, 8.851, 9.988], [7.414, 7.557, 7.878], [5.062, 8.889, 2.471], [3.36, 2.031, 10.154], [7.12, 7.712, 0.183], [2.613, 4.634, 5.709], [0.299, 5.46, 4.818]], "Si": [[0.715, 6.98, 4.363], [3.456, 2.201, 1.35], [3.351, 5.742, 4.756], [6.965, 1.816, 8.495], [8.527, 0.522, 6.219], [10.357, 6.831, 1.365], [1.099, 0.813, 2.717], [0.878, 1.613, 6.724], [9.026, 3.864, 9.754], [8.298, 1.41, 0.502], [6.491, 4.112, 8.346], [3.948, 8.668, 8.498], [9.708, 2.58, 4.656], [1.0, 4.601, 5.998], [4.713, 4.966, 2.096], [8.53, 8.319, 4.673], [3.092, 10.272, 6.366]], "Ta": [[1.138, 1.698, 10.09], [1.339, 5.133, 9.236], [8.595, 7.391, 9.293], [5.433, 7.907, 0.895], [0.943, 8.458, 9.735], [8.086, 4.359, 2.268], [6.169, 6.809, 6.508], [4.174, 10.33, 3.386]]}}, "structure_relaxed_by_dft": {"cubic_cell_side_angstrom": 10.453, "positions_angstrom": {"Al": [[0.32, 9.055, 6.589], [4.383, 3.46, 9.557], [9.097, 9.476, 1.873]], "N": [[8.285, 3.162, 0.753], [4.432, 1.397, 2.463], [1.022, 6.53, 0.116], [10.115, 8.253, 8.271], [10.184, 8.085, 5.142], [0.219, 3.67, 9.897], [1.768, 1.891, 1.594], [9.651, 8.242, 0.497], [10.216, 0.387, 6.69], [5.499, 2.657, 8.24], [7.97, 3.24, 8.504], [0.349, 3.068, 5.944], [6.351, 4.747, 2.59]], "O": [[2.332, 10.304, 3.356], [4.845, 7.667, 7.566], [3.66, 4.998, 3.347], [8.806, 5.541, 9.432], [8.075, 9.684, 5.459], [4.78, 6.338, 5.275], [2.507, 7.837, 8.796], [7.457, 7.238, 5.181], [2.973, 4.473, 9.175], [8.446, 1.824, 5.267], [0.225, 10.106, 2.058], [3.854, 10.088, 7.866], [4.142, 3.736, 1.16], [7.062, 1.041, 9.926], [5.684, 4.816, 9.532], [4.573, 6.313, 1.288], [9.117, 5.803, 1.648], [7.464, 0.699, 7.421], [2.369, 7.048, 4.531], [0.225, 1.557, 3.815], [1.391, 2.001, 8.27], [6.574, 5.092, 7.013], [8.391, 8.466, 3.084], [2.38, 1.227, 6.113], [9.72, 1.187, 10.268], [0.58, 7.148, 2.723], [2.051, 9.122, 6.378], [8.077, 0.434, 1.737], [9.092, 3.693, 3.731], [4.369, 10.247, 5.286], [1.475, 10.222, 9.921], [0.751, 5.355, 7.441], [4.542, 8.75, 9.998], [7.399, 7.626, 7.879], [5.129, 8.93, 2.413], [3.377, 2.011, 10.176], [7.122, 7.708, 0.195], [2.643, 4.721, 5.747], [0.336, 5.493, 4.809]], "Si": [[0.741, 7.007, 4.327], [3.45, 2.201, 1.365], [3.366, 5.776, 4.739], [6.932, 1.785, 8.479], [8.571, 0.545, 6.254], [10.317, 6.856, 1.33], [1.1, 0.776, 2.722], [0.932, 1.641, 6.754], [8.97, 3.866, 9.722], [8.236, 1.434, 0.517], [6.451, 4.094, 8.31], [3.907, 8.593, 8.478], [9.752, 2.562, 4.673], [1.024, 4.63, 5.997], [4.758, 4.906, 2.162], [8.568, 8.358, 4.669], [3.152, 10.289, 6.398]], "Ta": [[1.102, 1.665, 10.105], [1.294, 5.105, 9.243], [8.552, 7.391, 9.274], [5.432, 7.888, 0.892], [0.893, 8.449, 9.693], [8.115, 4.356, 2.279], [6.173, 6.809, 6.479], [4.176, 10.312, 3.392]]}}, "run_times": ["a learned potential's quench at 7 K/ps in LAMMPS, 4 melts to a run, 4 runs (399 to 402 atoms): 3,149 to 3,782 s each on 4 vCPUs (AMD EPYC, Intel Xeon).", "a learned potential's quench of 6 small cells in LAMMPS (80 atoms): 224 s on 4 vCPUs (AMD EPYC).", "r²SCAN relaxation, 6 runs (80 atoms): 29 to 86 s each on 16 vCPUs (AMD EPYC, Intel Xeon).", "r²SCAN single point, 6 runs (80 atoms): 6 to 9 s each on 16 vCPUs (AMD EPYC, Intel Xeon).", "HSE06 single point, 6 runs (80 atoms): 13 to 34 s each on 16 vCPUs (AMD EPYC, Intel Xeon)."]}